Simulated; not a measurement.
{"material": "Pmn2₁ WTe₂(001) on I4₁/amd GdVO₄(100)", "family": "metals on semiconductors and insulators", "design": {"substrate": "GdVO4", "film": "WTe2", "fit": 1}, "method": "One abrupt interface between two stoichiometric slabs in vacuum, at 0 K, with the film strained to the substrate. Indices are on the axes of each space group's standard setting. Each crystal was relaxed beforehand in r²SCAN+rVV10 in VASP. The learned potential PET-MAD ranked its faces and endings, and with D3 chose the arrangement, and but for magnetic metals and some other magnets set the film's thinning and inner displacements and each slab's far face, which DFT holds as they are. r²SCAN+rVV10 in our DFT code (PAW, 480 eV, dipole correction) relaxed up to 6 Å on each side of the interface, and the same atoms of each slab alone, for up to three pairs of endings. The values are those of the pair with the highest work of separation less the cost of its two cuts, which is the potential's less what the bare slabs gain in DFT. Band edges are those of the unstrained bulk crystals in HSE06, plus any spin–orbit shift from r²SCAN in VASP, lined up by the atoms' potentials in each slab's middle, and followed to the interface along any field there.", "check_against_measurements": {"summary": "The barriers were compared with published measurements on 249 pairs, whatever face was measured and with a pair's two barriers related by its measured gap, and were 0.45 eV off for electrons and 0.53 for holes (root mean square), with the largest misses on wide gaps. Their differences between two substrates under one metal beat predicting none, though for electrons only narrowly without the gaps of over 5 eV, but those between two metals on one substrate didn't: they were 0.44 eV off against 0.38, though 70% of those measured at 0.2 eV or more had the right sign. The works were compared with those of 62 pairs, mostly from liquid drops on ceramics or glass and then raised by 28% (the median by which the solid metals' calculated surface energies exceed their liquids' measured surface tensions), and were 0.76 J/m² too high on average, most of all on nitrides, SiC and diamond, and their differences were worse than predicting none (1.04 against 0.54 J/m²). The dipole is unchecked. Where two metals' barriers were calculated to differ by 0.65 eV or more, the measured difference was typically a third of that, so a ranking of metals is the calculation's, and may not hold in real contacts. The 25 electron barriers that were calculated at 0.6 eV or less, with 1.5 eV or more for holes, were 0.5 eV too low on average. About a fifth of the library was added after this comparison: most of its magnets, ordered alloys and semimetals, every crystal of over 24 atoms, and those with Pr, Nd or a noble gas. Eleven electron barriers with those metals, seven of them Cr's, were then 0.77 eV off, or 0.43 without Cr on BN, which was 2.2 eV too low. Three more were stopped unfinished.", "properties": {"electron barrier": {"bar": "missed, with an error in a change of substrate of 0.63 eV, against a bar of 0.40 and 1.31 for predicting no change", "least_change_taken_as_resolved": "0.65 eV"}, "hole barrier": {"bar": "missed, with an error in a change of substrate of 0.80 eV, against a bar of 0.40 and 1.71 for predicting no change", "least_change_taken_as_resolved": "0.8 eV"}}, "failed": {"a barrier's change between two metals on one substrate": "an error of 0.44 eV, against a bar of 0.40 and 0.38 for predicting no change", "work of separation": "an error in a change of 1.04 J/m², against a bar of 0.45 and 0.54 for predicting no change"}}, "known_limit": "Against measurements of liquid metals on crystals with a gap, this method's works of separation did worse than predicting no change. They are those of ideal, clean faces, and can be many times the measured ones, above all on diamond, SiC and nitrides. Where our DFT code holds a lanthanide's 4f shell in the core, it uses pslibrary's PAW files with an added f projector. That projector was set by agreement with VASP, so a repeat in VASP isn't wholly independent.", "warnings": ["The 4f electrons of Gd are held in the core, as for a trivalent atom, by pslibrary's PAW files with an added f projector that was set by agreement with VASP.", "Nothing tests how far the two crystals would react in time, or whether this interface could be grown. Other faces, endings or oxygen contents can give very different values."], "caution": "Some of these results are doubtful; see the notes after them.", "substrate": {"formula": "GdVO4", "space_group": "I4_1/amd", "lattice_lengths_A": [7.159, 7.159, 6.317], "face": "(100)", "cells_in_the_ending": 1, "outer_planes_before_relaxing": "O₂, Gd₂V₂O₄ at 1.3 Å, O₂ at 2.6 Å", "on_the_relaxed_bare_face": "each element's outermost atom lies at a depth of 0.0 Å for O, 1.2 Å for V and 1.3 Å for Gd", "hse06_gap_eV": 4.46, "r2scan_rvv10_gap_without_spin_orbit_coupling_eV": 3.31, "spin_orbit_coupling_included": true, "bare_ionisation_energy_eV": 8.59, "bare_electron_affinity_eV": 4.13}, "film": {"formula": "WTe2", "space_group": "Pmn2_1", "lattice_lengths_A": [3.497, 6.279, 14.387], "face": "(001)", "cells_in_the_ending": 1, "outer_planes_before_relaxing": "Te, Te at 0.6 Å, W₂ at 2.1 Å", "on_the_relaxed_bare_face": "each element's outermost atom lies at a depth of 0.0 Å for Te and 2.0 Å for W", "note": "The lattice lengths are the unstrained crystal's, and the bare levels the strained film's.", "bare_work_function_eV": 4.65}, "fit": "2 cells of WTe₂(001) on 1 of GdVO₄(100), with [010] along [001], in 45.2 Å² and 96 atoms; the film is strained by +2.4% and +0.6% in the plane and −1.7% along its normal", "values": {"electron_barrier_eV": 0.86, "hole_barrier_eV": 3.6, "work_of_separation_J_per_m2": 0.39, "shortest_distance_across_A": 3.27, "interface_dipole_eV": -0.35}, "standard_errors": {}, "definitions": {"electron_barrier_eV": "The substrate's conduction edge less the Fermi level.", "hole_barrier_eV": "The Fermi level less the substrate's valence edge.", "work_of_separation_J_per_m2": "The energy to part the interface into two relaxed slabs, with the film still strained.", "shortest_distance_across_A": "The shortest distance between an atom of the substrate and one of the film.", "interface_dipole_eV": "How far joining raises the film's levels against the substrate's, from where a common vacuum level puts them."}, "search": ["the learned potential PET-MAD, with D3's dispersion, relaxed 32 placings, and has a work of separation of 0.42 J/m² for this one", "GdVO₄ ends, before relaxing and in one cell of its face, in O₂, Gd₂V₂O₄ at 1.3 Å, O₂ at 2.6 Å", "WTe₂ ends, before relaxing and in one cell of its face, in Te, Te at 0.6 Å, W₂ at 2.1 Å", "the potential has no spin, and was given Y in place of Gd"], "other_endings": [], "bonding": "shortest distance across 3.27 Å (Te–O, the film's atom first); contacts within 1.17 times their covalent radii and 0.7 Å of both atoms' shortest: Te–Gd 4.4 per nm² at 3.49–3.58 Å", "structure": {"cell_A": [[6.317, 0.0, 0.0], [0.0, 7.159, 0.0], [0.0, 0.0, 48.0]], "symbols": "O O Gd Gd V V O O O O O O O O Gd Gd V V O O O O O O O O Gd Gd V V O O O O O O O O Gd Gd V V O O O O O O O O Gd Gd V V O O O O O O O O Gd Gd V V O O O O O O Te Te W W Te Te Te Te W W Te Te Te Te W W Te Te Te Te W W Te Te", "substrate_atoms": 72, "positions_from_the_learned_potential_A": [[5.16, 3.58, 7.29], [5.9, 0.0, 7.29], [1.53, 7.16, 8.6], [3.21, 3.58, 8.6], [0.0, 3.58, 8.47], [4.74, 7.16, 8.47], [1.14, 2.27, 8.42], [3.6, 1.3, 8.42], [1.14, 4.88, 8.41], [3.6, 5.85, 8.42], [5.81, 7.15, 9.85], [5.25, 3.58, 9.84], [2.05, 7.15, 10.77], [2.69, 3.58, 10.77], [4.74, 3.58, 12.06], [6.31, 7.16, 12.06], [3.17, 7.16, 12.07], [1.57, 3.58, 12.07], [4.25, 5.84, 12.09], [0.48, 4.89, 12.08], [4.25, 1.31, 12.08], [0.49, 2.26, 12.08], [2.67, 3.58, 13.37], [2.07, 7.16, 13.37], [5.22, 3.58, 14.32], [5.83, 0.0, 14.32], [1.58, 0.0, 15.64], [3.16, 3.58, 15.64], [0.0, 3.58, 15.64], [4.74, 0.0, 15.64], [1.09, 2.26, 15.64], [3.65, 1.32, 15.64], [1.09, 4.9, 15.64], [3.65, 5.84, 15.64], [5.83, 0.0, 16.95], [5.22, 3.58, 16.95], [2.07, 0.0, 17.9], [2.67, 3.58, 17.9], [4.74, 3.58, 19.22], [0.0, 0.0, 19.22], [3.16, 0.0, 19.22], [1.58, 3.58, 19.22], [4.25, 5.84, 19.22], [0.49, 4.9, 19.22], [4.25, 1.32, 19.22], [0.49, 2.26, 19.22], [2.67, 3.58, 20.53], [2.07, 7.16, 20.53], [5.22, 3.58, 21.48], [5.83, 0.0, 21.48], [1.58, 0.0, 22.77], [3.16, 3.58, 22.76], [0.01, 3.58, 22.78], [4.73, 0.0, 22.78], [1.09, 2.27, 22.78], [3.64, 1.31, 22.77], [1.09, 4.9, 22.77], [3.65, 5.85, 22.77], [5.85, 7.16, 24.09], [5.21, 3.59, 24.08], [2.09, 7.16, 25.01], [2.66, 3.59, 25.0], [4.69, 3.59, 26.24], [0.03, 0.01, 26.25], [3.15, 0.01, 26.37], [1.57, 3.58, 26.34], [4.28, 5.86, 26.46], [0.44, 4.9, 26.4], [4.28, 1.32, 26.43], [0.44, 2.27, 26.39], [2.69, 3.58, 27.57], [2.0, 0.02, 27.58], [2.36, 0.02, 40.71], [5.49, 5.39, 40.1], [2.97, 5.38, 38.76], [0.74, 0.01, 38.55], [4.53, 0.01, 37.23], [1.34, 5.38, 36.6], [4.85, 5.38, 33.79], [1.62, 7.15, 33.02], [4.18, 7.04, 31.79], [0.16, 5.24, 31.58], [2.64, 5.38, 30.18], [5.87, 0.02, 29.73], [2.36, 3.59, 40.71], [5.49, 1.81, 40.1], [2.97, 1.8, 38.76], [0.74, 3.59, 38.55], [4.53, 3.59, 37.23], [1.34, 1.8, 36.6], [4.75, 1.8, 33.65], [1.68, 3.6, 33.17], [4.15, 3.72, 31.78], [0.12, 1.95, 31.58], [2.68, 1.82, 30.34], [5.75, 3.6, 29.57]], "relaxed_positions_A": [[5.16, 3.58, 7.29], [5.9, 0.0, 7.29], [1.53, 7.16, 8.6], [3.21, 3.58, 8.6], [0.0, 3.58, 8.47], [4.74, 7.16, 8.47], [1.14, 2.27, 8.42], [3.6, 1.3, 8.42], [1.14, 4.88, 8.41], [3.6, 5.85, 8.42], [5.81, 7.15, 9.85], [5.25, 3.58, 9.84], [2.05, 7.15, 10.77], [2.69, 3.58, 10.77], [4.74, 3.58, 12.06], [6.31, 7.16, 12.06], [3.17, 7.16, 12.07], [1.57, 3.58, 12.07], [4.25, 5.84, 12.09], [0.48, 4.89, 12.08], [4.25, 1.31, 12.08], [0.49, 2.26, 12.08], [2.67, 3.58, 13.37], [2.07, 7.16, 13.37], [5.22, 3.58, 14.32], [5.83, 0.0, 14.32], [1.58, 0.0, 15.64], [3.16, 3.58, 15.64], [0.0, 3.58, 15.64], [4.74, 0.0, 15.64], [1.09, 2.26, 15.64], [3.65, 1.32, 15.64], [1.09, 4.9, 15.64], [3.65, 5.84, 15.64], [5.83, 0.0, 16.95], [5.22, 3.58, 16.95], [2.07, 0.0, 17.9], [2.67, 3.58, 17.9], [4.74, 3.58, 19.22], [0.0, 0.0, 19.22], [3.16, 0.0, 19.22], [1.58, 3.58, 19.22], [4.25, 5.84, 19.22], [0.49, 4.9, 19.22], [4.25, 1.32, 19.22], [0.49, 2.26, 19.22], [2.67, 3.58, 20.53], [2.07, 7.16, 20.53], [5.22, 3.58, 21.48], [5.83, 0.0, 21.48], [1.59, 0.0, 22.8], [3.15, 3.58, 22.8], [-0.0, 3.58, 22.79], [4.74, 0.0, 22.79], [1.08, 2.27, 22.79], [3.65, 1.31, 22.78], [1.08, 4.89, 22.78], [3.65, 5.85, 22.78], [5.84, 7.16, 24.11], [5.22, 3.58, 24.11], [2.08, 7.16, 25.05], [2.66, 3.58, 25.04], [4.7, 3.58, 26.32], [0.02, 0.0, 26.32], [3.14, 0.0, 26.42], [1.58, 3.58, 26.39], [4.27, 5.85, 26.47], [0.46, 4.9, 26.44], [4.27, 1.32, 26.47], [0.46, 2.27, 26.45], [2.7, 3.59, 27.63], [2.02, 0.01, 27.64], [2.47, 0.02, 40.75], [5.59, 5.39, 40.14], [3.07, 5.39, 38.8], [0.85, 0.01, 38.59], [4.64, 0.01, 37.27], [1.44, 5.38, 36.64], [4.71, 5.37, 33.86], [1.58, 7.16, 33.2], [4.11, 7.16, 31.91], [0.03, 5.37, 31.7], [2.57, 5.37, 30.37], [5.75, -0.0, 29.76], [2.47, 3.6, 40.75], [5.59, 1.81, 40.14], [3.07, 1.81, 38.8], [0.85, 3.59, 38.59], [4.64, 3.59, 37.27], [1.44, 1.8, 36.64], [4.71, 1.79, 33.87], [1.57, 3.58, 33.2], [4.11, 3.57, 31.92], [0.03, 1.79, 31.7], [2.57, 1.79, 30.38], [5.74, 3.58, 29.75]], "largest_force_eV_per_A": 0.077}, "notes_on_the_results": {"warnings": ["WTe₂ has few states at its Fermi level, which its faces, strain or doping can therefore move, and it's calculated without spin–orbit coupling."]}, "run_times": ["structure search with the learned potential PET-MAD and D3 (96 atoms): 182 s on 16 vCPUs (AMD EPYC).", "r²SCAN+rVV10 potentials and edges of a bulk crystal in our DFT code (12 atoms): 6 s on 16 vCPUs (AMD EPYC).", "HSE06 band edges of a bulk crystal in our DFT code (12 atoms): 31 s on 16 vCPUs (AMD EPYC).", "r²SCAN+rVV10 relaxation of a slab in our DFT code, 2 runs (72 to 96 atoms): 419 to 2,508 s each on 16 vCPUs (Intel Xeon).", "r²SCAN+rVV10 single point of a slab in our DFT code (96 atoms): 1,204 s on 60 vCPUs (Intel Xeon).", "r²SCAN+rVV10 single point of a slab in our DFT code (72 atoms): 769 s on 16 vCPUs (Intel Xeon).", "r²SCAN+rVV10 relaxation of a slab in our DFT code (24 atoms): 79 s on 16 vCPUs (Intel Xeon).", "r²SCAN+rVV10 single point of a slab in our DFT code (24 atoms): 51 s on 16 vCPUs (AMD EPYC)."]}